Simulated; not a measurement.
{"material": "I-42d CuAlTe₂(110) on P6₃/mmc MoSe₂(0001)", "family": "junctions of semiconductors and insulators", "design": {"substrate": "MoSe2", "film": "CuAlTe2", "fit": 1}, "method": "One abrupt interface between two stoichiometric slabs in vacuum, at 0 K, with the film strained to the substrate. Indices are on the axes of each space group's standard setting. Each crystal was relaxed beforehand in r²SCAN+rVV10 in VASP. The learned potential PET-MAD ranked its faces and endings, and with D3 chose the arrangement, and but for magnetic metals and some other magnets set the film's thinning and inner displacements and each slab's far face, which DFT holds as they are. r²SCAN+rVV10 in our DFT code (PAW, 480 eV, dipole correction) relaxed up to 6 Å on each side of the interface, and the same atoms of each slab alone, for up to three pairs of endings. The values are those of the pair with the highest work of separation less the cost of its two cuts, which is the potential's less what the bare slabs gain in DFT. Band edges are those of the unstrained bulk crystals in HSE06, plus any spin–orbit shift from r²SCAN in VASP, lined up by the atoms' potentials in each slab's middle, and followed to the interface along any field there.", "check_against_measurements": {"summary": "The valence offsets were compared with published measurements on 103 pairs, whatever face was measured, and the conduction offsets on 40, many of them derived from measured gaps. They were 0.91 and 0.93 eV off (root mean square). Half of the valence offsets were within 0.38 eV, but 19 missed by over 1 eV, and the worst by 3.9 eV. Sorted afterwards, those with a face that is said to be made neutral by a partly filled plane, or with a warning of a field, did no better than predicting no change, and those with a gap of over 6 eV were about 1.2 eV off. The work and the dipole are unchecked. About a fifth of the library was added after this comparison: most of its magnets, ordered alloys and semimetals, every crystal of over 24 atoms, and those with Pr, Nd or a noble gas.", "properties": {"valence offset": {"bar": "missed, with a mean error in a change of 0.92 eV, against a bar of 0.35 and 1.76 for predicting no change", "least_change_taken_as_resolved": "0.95 eV"}, "conduction offset": {"bar": "missed, with a mean error in a change of 0.70 eV, against a bar of 0.35 and 1.42 for predicting no change", "least_change_taken_as_resolved": "0.95 eV"}}}, "known_limit": "Our DFT code often warns that a k-mesh, which is shifted off Γ, lacks the crystal's symmetry. For 107 bulk crystals with that warning, the HSE06 gaps were within 0.1 eV of VASP's. Its effect on the slabs is untested.", "warnings": ["Nothing tests how far the two crystals would react in time, or whether this interface could be grown. Other faces, endings or oxygen contents can give very different values."], "substrate": {"formula": "MoSe2", "space_group": "P6_3/mmc", "lattice_lengths_A": [3.31, 3.31, 13.126], "face": "(0001)", "cells_in_the_ending": 1, "outer_planes_before_relaxing": "Se, Mo at 1.7 Å", "on_the_relaxed_bare_face": "each element's outermost atom lies at a depth of 0.0 Å for Se and 1.7 Å for Mo", "hse06_gap_eV": 1.4, "r2scan_rvv10_gap_without_spin_orbit_coupling_eV": 1.0, "spin_orbit_coupling_included": true, "bare_ionisation_energy_eV": 5.4, "bare_electron_affinity_eV": 4.0}, "film": {"formula": "CuAlTe2", "space_group": "I-42d", "lattice_lengths_A": [6.017, 6.017, 11.96], "face": "(110)", "cells_in_the_ending": 1, "outer_planes_before_relaxing": "CuAlTe₂, CuAlTe₂ at 2.2 Å", "on_the_relaxed_bare_face": "each element's outermost atom lies at a depth of 0.0 Å for Te, 0.9 Å for Cu and 1.0 Å for Al", "note": "The lattice lengths are the unstrained crystal's, and the bare levels the strained film's.", "hse06_gap_eV": 2.11, "r2scan_rvv10_gap_without_spin_orbit_coupling_eV": 1.69, "spin_orbit_coupling_included": true, "bare_ionisation_energy_eV": 5.29, "bare_electron_affinity_eV": 3.18}, "fit": "2 cells of CuAlTe₂(110) on 11 of MoSe₂(0001), with [1-10] along [5-4-10], in 104.4 Å² and 204 atoms; the film is strained by +4.4% and −1.8% in the plane and −0.4% along its normal", "values": {"valence_offset_eV": -0.02, "conduction_offset_eV": 0.69, "work_of_separation_J_per_m2": 0.22, "shortest_distance_across_A": 3.57, "interface_dipole_eV": -0.12, "alignment": "between types I and II, as the two valence edges are nearly level"}, "standard_errors": {}, "definitions": {"valence_offset_eV": "The film's valence edge less the substrate's.", "conduction_offset_eV": "The film's conduction edge less the substrate's.", "work_of_separation_J_per_m2": "The energy to part the interface into two relaxed slabs, with the film still strained.", "shortest_distance_across_A": "The shortest distance between an atom of the substrate and one of the film.", "interface_dipole_eV": "How far joining raises the film's levels against the substrate's, from where a common vacuum level puts them."}, "search": ["the learned potential PET-MAD, with D3's dispersion, relaxed 32 placings, and has a work of separation of 0.23 J/m² for this one", "MoSe₂ ends, before relaxing and in one cell of its face, in Se, Mo at 1.7 Å", "CuAlTe₂ ends, before relaxing and in one cell of its face, in CuAlTe₂, CuAlTe₂ at 2.2 Å"], "other_endings": [], "bonding": "shortest distance across 3.57 Å (Te–Se, the film's atom first); contacts within 1.17 times their covalent radii and 0.7 Å of both atoms' shortest: none", "structure": {"cell_A": [[-1.655, 8.6, 0.0], [-11.585, -2.867, 0.0], [0.0, 0.0, 57.6]], "symbols": "Se Mo Se Se Mo Se Se Mo Se Se Mo Se Se Mo Se Se Mo Se Se Mo Se Se Mo Se Se Mo Se Se Mo Se Se Mo Se Se Mo Se Se Mo Se Se Mo Se Se Mo Se Se Mo Se Se Mo Se Se Mo Se Se Mo Se Se Mo Se Se Mo Se Se Mo Se Se Mo Se Se Mo Se Se Mo Se Se Mo Se Se Mo Se Se Mo Se Se Mo Se Se Mo Se Se Mo Se Se Mo Se Se Mo Se Se Mo Se Se Mo Se Se Mo Se Se Mo Se Se Mo Se Se Mo Se Se Mo Se Se Mo Se Se Mo Se Se Mo Se Se Mo Se Te Cu Al Te Te Cu Al Te Te Cu Al Te Te Cu Al Te Te Cu Al Te Te Cu Al Te Te Cu Al Te Te Cu Al Te Te Cu Al Te Te Cu Al Te Te Cu Al Te Te Cu Al Te Te Cu Al Te Te Cu Al Te Te Cu Al Te Te Cu Al Te Te Cu Al Te Te Cu Al Te", "substrate_atoms": 132, "positions_from_the_learned_potential_A": [[-8.27, 0.96, 6.84], [-9.93, 1.91, 8.49], [-8.27, 0.95, 10.14], [-9.93, 1.91, 13.42], [-8.27, 0.96, 15.08], [-9.93, 1.91, 16.74], [-8.27, 0.96, 19.99], [-9.93, 1.91, 21.65], [-8.27, 0.96, 23.31], [-9.94, 1.92, 26.6], [-8.29, 0.95, 28.25], [-9.94, 1.91, 29.91], [-9.93, 3.82, 6.84], [-11.58, 4.78, 8.49], [-9.93, 3.82, 10.14], [-11.58, 4.78, 13.42], [-9.93, 3.82, 15.08], [-11.58, 4.78, 16.74], [-9.93, 3.82, 19.99], [-11.58, 4.78, 21.65], [-9.93, 3.82, 23.31], [-11.59, 4.78, 26.6], [-9.94, 3.82, 28.26], [-11.59, 4.78, 29.9], [-4.96, 0.96, 6.84], [-6.62, 1.91, 8.49], [-4.96, 0.95, 10.14], [-6.62, 1.91, 13.42], [-4.96, 0.96, 15.08], [-6.62, 1.91, 16.74], [-4.96, 0.96, 19.99], [-6.62, 1.91, 21.65], [-4.96, 0.96, 23.31], [-6.63, 1.91, 26.6], [-4.97, 0.96, 28.24], [-6.63, 1.89, 29.89], [-6.62, 3.82, 6.84], [-8.27, 4.78, 8.49], [-6.62, 3.82, 10.14], [-8.27, 4.78, 13.42], [-6.62, 3.82, 15.08], [-8.27, 4.78, 16.74], [-6.62, 3.82, 19.99], [-8.27, 4.78, 21.65], [-6.62, 3.82, 23.31], [-8.28, 4.78, 26.61], [-6.63, 3.83, 28.26], [-8.28, 4.78, 29.91], [-8.27, 6.69, 6.84], [-8.27, -0.96, 8.49], [-8.27, 6.69, 10.14], [-8.27, -0.96, 13.42], [-8.27, 6.69, 15.08], [-8.27, -0.96, 16.74], [-8.27, 6.69, 19.99], [-8.27, -0.96, 21.65], [-8.27, 6.69, 23.31], [-8.29, -0.96, 26.6], [-8.29, 6.69, 28.26], [-8.29, -0.96, 29.91], [-1.65, 0.96, 6.84], [-3.31, 1.91, 8.49], [-1.65, 0.95, 10.14], [-3.31, 1.91, 13.42], [-1.66, 0.96, 15.08], [-3.31, 1.91, 16.74], [-1.66, 0.96, 19.99], [-3.31, 1.91, 21.65], [-1.66, 0.96, 23.31], [-3.32, 1.92, 26.59], [-1.67, 0.96, 28.25], [-3.32, 1.92, 29.91], [-3.31, 3.82, 6.84], [-4.96, 4.78, 8.49], [-3.31, 3.82, 10.14], [-4.96, 4.78, 13.42], [-3.31, 3.82, 15.08], [-4.96, 4.78, 16.74], [-3.31, 3.82, 19.99], [-4.96, 4.78, 21.65], [-3.31, 3.82, 23.31], [-4.98, 4.78, 26.6], [-3.33, 3.82, 28.25], [-4.97, 4.78, 29.91], [-4.96, 6.69, 6.84], [-4.96, -0.96, 8.49], [-4.96, 6.69, 10.14], [-4.96, -0.96, 13.42], [-4.96, 6.69, 15.08], [-4.96, -0.96, 16.74], [-4.96, 6.69, 19.99], [-4.96, -0.96, 21.65], [-4.96, 6.69, 23.31], [-4.98, -0.96, 26.6], [-4.97, 6.69, 28.24], [-4.97, -0.95, 29.89], [-9.93, -1.91, 6.84], [-11.58, -0.96, 8.49], [-9.93, -1.91, 10.14], [-11.58, -0.96, 13.42], [-9.93, -1.91, 15.08], [-11.58, -0.96, 16.74], [-9.93, -1.91, 19.99], [-11.58, -0.96, 21.65], [-9.93, -1.91, 23.31], [-11.59, -0.95, 26.6], [-9.94, -1.91, 28.26], [-11.6, -0.94, 29.9], [-11.58, 0.96, 6.84], [-1.65, 4.78, 8.49], [-11.58, 0.95, 10.14], [-1.66, 4.78, 13.42], [-11.58, 0.96, 15.08], [-1.66, 4.78, 16.74], [-11.58, 0.96, 19.99], [-1.66, 4.78, 21.65], [-11.58, 0.96, 23.31], [-1.67, 4.78, 26.6], [-11.59, 0.97, 28.25], [-1.67, 4.79, 29.89], [-1.65, 6.69, 6.84], [-3.31, 7.64, 8.49], [-1.65, 6.69, 10.14], [-3.31, 7.64, 13.42], [-1.66, 6.69, 15.08], [-3.31, 7.64, 16.74], [-1.66, 6.69, 19.99], [-3.31, 7.64, 21.65], [-1.66, 6.69, 23.31], [-3.32, 7.65, 26.6], [-1.67, 6.7, 28.24], [-3.32, 7.65, 29.9], [-6.7, 3.15, 50.46], [-11.85, 3.98, 49.81], [-6.21, 5.61, 49.62], [-5.86, -1.14, 50.76], [-9.88, 4.54, 48.31], [-8.53, 6.84, 48.5], [-8.09, 2.6, 48.33], [-3.98, 5.82, 48.29], [-5.71, -1.24, 46.23], [-5.56, 5.49, 46.26], [-11.36, 4.13, 46.19], [-6.62, 3.09, 46.17], [-4.12, 5.96, 44.13], [-8.07, 2.65, 44.09], [-7.23, -1.64, 44.09], [-9.89, 4.48, 44.05], [-6.58, 3.04, 42.01], [-11.38, 4.08, 41.97], [-5.57, 5.53, 41.96], [-5.77, -1.2, 41.93], [-9.91, 4.53, 39.89], [-7.24, -1.65, 39.85], [-8.05, 2.66, 39.86], [-4.1, 5.91, 39.81], [-5.75, -1.28, 37.79], [-5.54, 5.52, 37.65], [-11.35, 4.06, 37.74], [-6.55, 3.09, 37.72], [-4.02, 6.12, 35.64], [-7.8, 2.86, 35.48], [-7.29, -1.64, 35.65], [-9.86, 4.45, 35.61], [-6.63, 3.06, 33.23], [-5.26, 1.13, 34.1], [-6.01, 5.3, 34.21], [-5.88, -1.31, 33.48], [-0.08, 0.29, 50.46], [-5.23, 1.12, 49.81], [-11.18, -0.12, 49.62], [-0.89, 4.59, 50.76], [-3.26, 1.67, 48.31], [-1.91, 3.97, 48.5], [-1.47, -0.26, 48.33], [-8.95, 0.09, 48.29], [-12.33, 1.63, 46.23], [-10.52, -0.24, 46.26], [-4.74, 1.26, 46.19], [-11.59, -2.64, 46.17], [-9.08, 0.23, 44.13], [-1.45, -0.22, 44.09], [-2.26, 4.09, 44.09], [-3.27, 1.61, 44.05], [-11.55, -2.69, 42.01], [-4.76, 1.21, 41.97], [-10.54, -0.21, 41.96], [-12.39, 1.66, 41.93], [-3.29, 1.66, 39.89], [-2.27, 4.08, 39.85], [-1.43, -0.21, 39.86], [-9.07, 0.18, 39.81], [-12.38, 1.6, 37.78], [-10.52, -0.2, 37.67], [-4.73, 1.19, 37.74], [-11.51, -2.63, 37.73], [-9.01, 0.33, 35.64], [-1.11, 0.18, 35.44], [-2.33, 4.12, 35.64], [-3.26, 1.62, 35.6], [-11.54, -2.8, 33.19], [-11.82, 3.87, 34.1], [-11.03, -0.58, 34.28], [-0.89, 4.32, 33.48]], "relaxed_positions_A": [[-8.27, 0.96, 6.84], [-9.93, 1.91, 8.49], [-8.27, 0.95, 10.14], [-9.93, 1.91, 13.42], [-8.27, 0.96, 15.08], [-9.93, 1.91, 16.74], [-8.27, 0.96, 19.99], [-9.93, 1.91, 21.65], [-8.27, 0.96, 23.31], [-9.94, 1.92, 26.57], [-8.29, 0.95, 28.23], [-9.94, 1.91, 29.89], [-9.93, 3.82, 6.84], [-11.58, 4.78, 8.49], [-9.93, 3.82, 10.14], [-11.58, 4.78, 13.42], [-9.93, 3.82, 15.08], [-11.58, 4.78, 16.74], [-9.93, 3.82, 19.99], [-11.58, 4.78, 21.65], [-9.93, 3.82, 23.31], [-11.59, 4.78, 26.58], [-9.94, 3.82, 28.23], [-11.59, 4.78, 29.89], [-4.96, 0.96, 6.84], [-6.62, 1.91, 8.49], [-4.96, 0.95, 10.14], [-6.62, 1.91, 13.42], [-4.96, 0.96, 15.08], [-6.62, 1.91, 16.74], [-4.96, 0.96, 19.99], [-6.62, 1.91, 21.65], [-4.96, 0.96, 23.31], [-6.63, 1.91, 26.57], [-4.97, 0.96, 28.22], [-6.63, 1.9, 29.87], [-6.62, 3.82, 6.84], [-8.27, 4.78, 8.49], [-6.62, 3.82, 10.14], [-8.27, 4.78, 13.42], [-6.62, 3.82, 15.08], [-8.27, 4.78, 16.74], [-6.62, 3.82, 19.99], [-8.27, 4.78, 21.65], [-6.62, 3.82, 23.31], [-8.28, 4.78, 26.58], [-6.63, 3.82, 28.24], [-8.28, 4.78, 29.9], [-8.27, 6.69, 6.84], [-8.27, -0.96, 8.49], [-8.27, 6.69, 10.14], [-8.27, -0.96, 13.42], [-8.27, 6.69, 15.08], [-8.27, -0.96, 16.74], [-8.27, 6.69, 19.99], [-8.27, -0.96, 21.65], [-8.27, 6.69, 23.31], [-8.29, -0.96, 26.58], [-8.29, 6.69, 28.24], [-8.28, -0.95, 29.9], [-1.65, 0.96, 6.84], [-3.31, 1.91, 8.49], [-1.65, 0.95, 10.14], [-3.31, 1.91, 13.42], [-1.66, 0.96, 15.08], [-3.31, 1.91, 16.74], [-1.66, 0.96, 19.99], [-3.31, 1.91, 21.65], [-1.66, 0.96, 23.31], [-3.31, 1.92, 26.57], [-1.66, 0.96, 28.23], [-3.32, 1.91, 29.89], [-3.31, 3.82, 6.84], [-4.96, 4.78, 8.49], [-3.31, 3.82, 10.14], [-4.96, 4.78, 13.42], [-3.31, 3.82, 15.08], [-4.96, 4.78, 16.74], [-3.31, 3.82, 19.99], [-4.96, 4.78, 21.65], [-3.31, 3.82, 23.31], [-4.98, 4.77, 26.57], [-3.32, 3.82, 28.23], [-4.97, 4.78, 29.89], [-4.96, 6.69, 6.84], [-4.96, -0.96, 8.49], [-4.96, 6.69, 10.14], [-4.96, -0.96, 13.42], [-4.96, 6.69, 15.08], [-4.96, -0.96, 16.74], [-4.96, 6.69, 19.99], [-4.96, -0.96, 21.65], [-4.96, 6.69, 23.31], [-4.98, -0.96, 26.57], [-4.97, 6.69, 28.22], [-4.96, -0.95, 29.87], [-9.93, -1.91, 6.84], [-11.58, -0.96, 8.49], [-9.93, -1.91, 10.14], [-11.58, -0.96, 13.42], [-9.93, -1.91, 15.08], [-11.58, -0.96, 16.74], [-9.93, -1.91, 19.99], [-11.58, -0.96, 21.65], [-9.93, -1.91, 23.31], [-11.59, -0.95, 26.58], [-9.94, -1.91, 28.24], [-11.6, -0.94, 29.89], [-11.58, 0.96, 6.84], [-1.65, 4.78, 8.49], [-11.58, 0.95, 10.14], [-1.66, 4.78, 13.42], [-11.58, 0.96, 15.08], [-1.66, 4.78, 16.74], [-11.58, 0.96, 19.99], [-1.66, 4.78, 21.65], [-11.58, 0.96, 23.31], [-1.67, 4.78, 26.57], [-11.6, 0.97, 28.23], [-1.67, 4.79, 29.87], [-1.65, 6.69, 6.84], [-3.31, 7.64, 8.49], [-1.65, 6.69, 10.14], [-3.31, 7.64, 13.42], [-1.66, 6.69, 15.08], [-3.31, 7.64, 16.74], [-1.66, 6.69, 19.99], [-3.31, 7.64, 21.65], [-1.66, 6.69, 23.31], [-3.32, 7.65, 26.57], [-1.67, 6.7, 28.22], [-3.33, 7.64, 29.88], [-6.69, 3.15, 50.47], [-11.84, 3.98, 49.82], [-6.2, 5.6, 49.63], [-5.84, -1.15, 50.77], [-9.87, 4.53, 48.32], [-8.52, 6.83, 48.51], [-8.07, 2.6, 48.34], [-3.97, 5.81, 48.3], [-5.7, -1.25, 46.23], [-5.54, 5.48, 46.27], [-11.35, 4.12, 46.2], [-6.61, 3.08, 46.17], [-4.11, 5.96, 44.13], [-8.05, 2.64, 44.1], [-7.21, -1.65, 44.1], [-9.88, 4.47, 44.05], [-6.57, 3.03, 42.02], [-11.36, 4.07, 41.97], [-5.56, 5.52, 41.97], [-5.76, -1.21, 41.94], [-9.9, 4.52, 39.9], [-7.22, -1.66, 39.86], [-8.04, 2.65, 39.86], [-4.09, 5.9, 39.82], [-5.75, -1.28, 37.79], [-5.54, 5.52, 37.69], [-11.34, 4.07, 37.74], [-6.56, 3.09, 37.71], [-4.03, 6.09, 35.65], [-7.85, 2.78, 35.5], [-7.26, -1.64, 35.64], [-9.85, 4.44, 35.61], [-6.66, 3.05, 33.25], [-5.23, 1.15, 34.08], [-6.0, 5.32, 34.17], [-5.87, -1.27, 33.45], [-0.07, 0.28, 50.47], [-5.22, 1.11, 49.82], [-11.16, -0.13, 49.63], [-0.88, 4.58, 50.77], [-3.25, 1.67, 48.32], [-1.9, 3.97, 48.51], [-1.45, -0.27, 48.34], [-8.93, 0.08, 48.3], [-12.32, 1.62, 46.23], [-10.51, -0.25, 46.27], [-4.73, 1.26, 46.2], [-11.58, -2.65, 46.17], [-9.07, 0.22, 44.13], [-1.43, -0.23, 44.1], [-2.25, 4.09, 44.1], [-3.26, 1.6, 44.05], [-11.53, -2.7, 42.02], [-4.74, 1.2, 41.97], [-10.52, -0.21, 41.97], [-12.38, 1.66, 41.94], [-3.28, 1.66, 39.9], [-2.26, 4.07, 39.86], [-1.42, -0.21, 39.86], [-9.05, 0.17, 39.82], [-12.38, 1.59, 37.79], [-10.52, -0.2, 37.7], [-4.72, 1.2, 37.74], [-11.52, -2.63, 37.72], [-9.01, 0.32, 35.66], [-1.19, 0.01, 35.48], [-2.3, 4.11, 35.63], [-3.24, 1.6, 35.59], [-11.59, -2.79, 33.22], [-11.81, 3.93, 34.07], [-10.99, -0.53, 34.21], [-0.87, 4.38, 33.46]], "largest_force_eV_per_A": 0.048}, "run_times": ["structure search with the learned potential PET-MAD and D3 (204 atoms): 215 s on 16 vCPUs (Intel Xeon).", "r²SCAN+rVV10 potentials and edges of a bulk crystal in our DFT code, 2 runs (6 to 8 atoms): 5 to 8 s each on 16 vCPUs (AMD EPYC).", "HSE06 band edges of a bulk crystal in our DFT code, 2 runs (6 to 8 atoms): 9 to 17 s each on 16 vCPUs (AMD EPYC).", "r²SCAN+rVV10 relaxation of a slab in our DFT code, 3 runs (72 to 204 atoms): 86 to 531 s each on 16 vCPUs (AMD EPYC).", "r²SCAN+rVV10 single point of a slab in our DFT code, 3 runs (72 to 204 atoms): 67 to 690 s each on 16 vCPUs (AMD EPYC, Intel Xeon)."]}